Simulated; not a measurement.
{"title": "Mo dissolved in Ti₂AlN", "series": ["Guests in Ti₂AlN, between the sites", "Guests in Ti₂AlN, on the Al site", "Guests in Ti₂AlN, on the Ti site", "Mo in conducting nitrides, between the sites", "Mo in conducting nitrides, on a metal's site"], "method": "Plane-wave PAW DFT in our DFT code, in a neutral periodic cell of the ideal crystal, of fixed size, at 0 K, with no zero-point energy or spin–orbit coupling. The learned potential PET-OMat-S 1.0 proposed starting structures, and gives none of the values. r²SCAN relaxed them with quicker settings: a 2×2×2 k-mesh, a smearing of 0.2 eV, coarser grids, larger cores for a host's late metals, and plane waves that fade out around 390 eV. r²SCAN's energies are single points at those structures, on a 6×6×5 mesh (interpolated from a coarser one) with that cutoff at 510 eV and a search for lower electronic and magnetic states, and are extrapolated from a smearing of 0.1 eV to none. PBEsol, RPBE and optB86b-vdW gave single points on the coarse mesh, with spin only where r²SCAN has moments and with those structures stretched to each one's own lattice, and take r²SCAN's correction for the mesh.", "definitions": "A solution energy is that of putting one guest atom in the crystal, and is positive where that costs energy. The guest comes from body-centred cubic Mo. A removed host atom joins its own pure element (hexagonal close-packed Ti; face-centred cubic Al; N₂ gas), so energies for different sites aren't for one equilibrium. A relaxation volume is by how much the defect would swell the crystal at a fixed shape (which the bulk modulus also assumes), from the cell's pressure. The strain energy is roughly what that swelling would take off the solution energy, and hasn't been taken off.", "known_errors": "These solution energies haven't been checked against measurements. In tests, a final mesh 1.6 times as dense moved 9 solution energies by 0.03 eV on average (0.9% of their size, and 0.06 eV at most). Cells of twice the size moved 15 solution energies by 0.05 eV on average (1.4% of their size, and 0.19 eV at most). VASP in our DFT code's place moved 9 solution energies by 0.01 eV on average (0.3% of their size, and 0.03 eV at most).", "host": {"name": "Ti₂AlN", "structure": "layered MAX phase", "space_group": "P6_3/mmc (194)", "r²SCAN lattice constants, Å": [2.977, 2.977, 13.621], "r²SCAN bulk modulus, GPa": 167, "supercell": "128 sites, at least 11.91 Å from their images", "formation energy, eV per atom": {"r²SCAN": -1.3, "PBEsol": -1.29, "RPBE": -1.07, "optB86b-vdW": -1.28}, "r²SCAN mean Bader charges, e": {"Ti": 1.36, "Al": -0.84, "N": -1.88}}, "sites": {"on the Ti site": {"solution energy, eV": {"against pure Ti": {"r²SCAN": 1.65, "PBEsol": 1.56, "RPBE": 1.52, "optB86b-vdW": 1.57}}, "agreement": "r²SCAN, PBEsol, RPBE and optB86b-vdW put it from 1.52 to 1.65 eV, a spread of 8% of r²SCAN's value.", "in r²SCAN": {"guest's nearest atoms' distances, Å": {"N": [2.16, 2.16, 2.16], "Al": [2.75, 2.76, 2.76]}, "guest's Bader charge, e": -0.11, "guest's Bader volume, Å³": 18.7, "guest's moment, μB": 0.0, "relaxation volume, Å³": -1.4, "those distances in the perfect crystal, Å": {"N": [2.08, 2.08, 2.08]}, "guest's distance from the site, Å": 0.07, "largest move of a host atom, Å": 0.04, "strain energy of the fixed cell, eV": 0.0, "atoms around the guest (x y z from it, Å)": "N -0.01 1.74 1.27; N 1.51 -0.88 1.27; N -1.51 -0.87 1.27; Al 1.47 0.85 -2.16; Al -1.48 0.85 -2.17; Al -0.01 -1.70 -2.17; Ti 1.47 0.85 2.40; Ti -0.01 -1.72 2.40; Ti -1.49 0.85 2.40; Ti 1.48 2.57 0.06; Ti 2.96 0.00 0.06; Ti -1.48 2.57 0.06; Ti 1.48 -2.57 0.06; Ti -2.97 0.00 0.07; Ti -1.48 -2.57 0.07"}}, "on the Al site": {"solution energy, eV": {"against pure Al": {"r²SCAN": 1.29, "PBEsol": 1.44, "RPBE": 1.33, "optB86b-vdW": 1.4}}, "agreement": "r²SCAN, PBEsol, RPBE and optB86b-vdW put it from 1.29 to 1.44 eV, a spread of 12% of r²SCAN's value.", "in r²SCAN": {"guest's nearest atoms' distances, Å": {"Ti": [2.81, 2.81, 2.81, 2.81, 2.81, 2.81], "Al": [2.93, 2.93, 2.94, 2.94, 2.94, 2.94]}, "guest's Bader charge, e": -1.64, "guest's Bader volume, Å³": 25.7, "guest's moment, μB": 0.0, "relaxation volume, Å³": 0.0, "those distances in the perfect crystal, Å": {"Ti": [2.82, 2.82, 2.82, 2.82, 2.82, 2.82], "Al": [2.98, 2.98, 2.98, 2.98, 2.98, 2.98]}, "guest's distance from the site, Å": 0.01, "largest move of a host atom, Å": 0.05, "strain energy of the fixed cell, eV": 0.0, "atoms around the guest (x y z from it, Å)": "Ti 1.46 -0.85 -2.24; Ti -0.01 1.69 -2.24; Ti 1.46 -0.85 2.24; Ti -0.01 1.69 2.24; Ti -1.48 -0.85 -2.24; Ti -1.48 -0.85 2.24; Al 2.93 -0.01 0.00; Al 1.45 2.55 0.00; Al 1.47 -2.54 0.00; Al -1.46 2.54 0.00; Al -1.49 -2.54 0.00; Al -2.94 -0.02 0.00"}}, "added, as an interstitial": {"solution energy, eV": {"r²SCAN": 3.18, "PBEsol": 3.45, "RPBE": 3.21, "optB86b-vdW": 3.29}, "agreement": "r²SCAN, PBEsol, RPBE and optB86b-vdW put it from 3.18 to 3.45 eV, a spread of 8% of r²SCAN's value.", "in r²SCAN": {"form": "The guest is on a site of Al, 0.06 Å from its centre. Empty or shared site: Al (5.9 Å from the guest). An atom of Al (4.7 Å from the guest) lies off the sites, 2.32 Å from an atom of Al. An atom of Al (5.0 Å from the guest) lies off the sites, 2.34 Å from an atom of Al.", "guest's nearest atoms' distances, Å": {"Al": [2.58, 2.6, 2.88, 2.89, 2.98, 3.05], "Ti": [2.78, 2.78, 2.86, 2.86, 2.9, 2.9]}, "guest's moment, μB": 0.0, "relaxation volume, Å³": 13.5, "atoms around the guest (x y z from it, Å)": "Al -1.61 2.01 0.00; Al 1.16 -2.33 0.00; Ti 1.40 0.84 -2.24; Ti 1.40 0.84 2.25; Ti -0.09 -1.69 -2.30; Ti -0.09 -1.69 2.30; Al 1.46 2.48 0.00; Al 2.89 0.04 0.00; Ti -1.54 0.81 -2.31; Ti -1.54 0.81 2.32; Al -1.56 -2.54 0.00; Al -3.04 -0.13 0.00", "strain energy of the fixed cell, eV": 0.06}}}, "run_times": ["r²SCAN relaxation of the perfect supercell, in our DFT code (128 atoms): 70 s on 16 vCPUs (AMD EPYC).", "r²SCAN single points at the full cutoff, on the fine mesh with a search for lower electronic states, and on the coarse mesh, in our DFT code, 7 runs (128 to 129 atoms): 373 to 1,131 s each on 32 vCPUs (AMD EPYC, Intel Xeon).", "single points in PBEsol, RPBE, optB86b-vdW, in our DFT code, 4 runs (128 to 129 atoms): 147 to 1,421 s each on 8 vCPUs (AMD EPYC, Intel Xeon).", "relaxations of a reference crystal or molecule in each functional, in our DFT code, 10 runs (1 to 8 atoms): 6 to 39 s each on 8 vCPUs (AMD EPYC, Intel Xeon).", "a search for single sites' forms with the learned potential PET-OMat-S 1.0, which only proposes structures, 2 runs (128 atoms): 88 to 96 s each on 4 vCPUs (AMD EPYC).", "r²SCAN relaxations of one site, in our DFT code, 2 runs (128 atoms): 293 to 326 s each on 8 vCPUs (AMD EPYC, Intel Xeon).", "a search for forms and paths with the learned potential PET-OMat-S 1.0, which only proposes structures, 2 runs (129 atoms): 3,300 to 3,776 s each on 8 vCPUs (AMD EPYC).", "a stretch of the search for the lowest path, which is many r²SCAN relaxations and elastic bands, in our DFT code, 9 runs (129 atoms): 4 to 13,254 s each on 16 vCPUs (AMD EPYC, Intel Xeon).", "single points in HSE06, in our DFT code (129 atoms): 68 s on one H100."]}